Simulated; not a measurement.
{"formula": "TiIrGa2", "space_group": "Cmcm", "property": "Bader charges", "method": {"name": "r²SCAN, with Bader's analysis of the density", "program": "our DFT code", "known_error": "In our tests on over 100 crystals, our DFT code's and VASP's mean charges of an element differed by 0.01 e in the median, and by about 0.3 e at most, in perchlorates, where our DFT code's match a calculation with all the electrons."}, "notes": ["A Bader charge is not an oxidation state: in a salt it's usually smaller, and in an alloy it also counts how the atoms share the space.", "Our own script averages the atoms' charges, and gives any maximum of the density on a bond between two like atoms of a non-metal or metalloid to those atoms.", "Electrons between the atoms, as in an electride, count as an atom's unless the density has a maximum there.", "The values leave out spin–orbit coupling."], "structure": {"cell": {"a": 4.145, "b": 9.428, "c": 6.37}, "sites": [["Ti", "4c", 0, 0.0842, 0.25], ["Ir", "4c", 0, 0.803, 0.25], ["Ga", "8f", 0, 0.3705, 0.0438]], "relaxed_in": "r²SCAN", "starting_structure": "a guess, made by putting other elements into a known structure and scaling its cell"}, "values": {"mean_charges_e": {"Ti": 1.48, "Ir": -1.72, "Ga": 0.12}, "mean_basin_volumes_Å3": {"Ti": 11.1, "Ir": 22.6, "Ga": 14.3}}, "ground_state": {"method": "r²SCAN", "program": "our DFT code", "energy_above_hull_meV_per_atom": 111, "magnetic_order": "none"}, "run_times": {"this_property": ["Our DFT code, r²SCAN single point with Bader charges (8 atoms, 800 k-points): 35 s on 4 vCPUs (AMD EPYC)."]}}